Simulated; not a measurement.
{"formula": "AuRhSe4", "space_group": "P2/m", "property": "Bader charges", "method": {"name": "r²SCAN, with Bader's analysis of the density", "program": "our DFT code", "known_error": "In our tests on over 100 crystals, our DFT code's and VASP's mean charges of an element differed by 0.01 e in the median, and by about 0.3 e at most, in perchlorates, where our DFT code's match a calculation with all the electrons."}, "notes": ["A Bader charge is not an oxidation state: in a salt it's usually smaller, and in an alloy it also counts how the atoms share the space.", "Our own script averages the atoms' charges, and gives any maximum of the density on a bond between two like atoms of a non-metal or metalloid to those atoms.", "Electrons between the atoms, as in an electride, count as an atom's unless the density has a maximum there.", "The values leave out spin–orbit coupling."], "caution": "The crystal's structure or ground state is in some doubt; see the notes after the results.", "values": {"mean_charges_e": {"Au": 0.16, "Rh": 0.33, "Se": -0.12}, "mean_basin_volumes_Å3": {"Au": 22.5, "Rh": 15.7, "Se": 23.6}}, "structure": {"cell": {"a": 4.911, "b": 3.721, "c": 7.247, "beta": 91.55}, "sites": [["Au", "1a", 0, 0, 0], ["Rh", "1f", 0, 0.5, 0.5], ["Se", "2m", 0.301, 0, 0.3974], ["Se", "2n", 0.2069, 0.5, 0.8181]], "relaxed_in": "r²SCAN", "starting_structure": "a guess, made by putting other elements into another crystal's structure, and relaxing or resizing it with learned potentials"}, "ground_state": {"method": "r²SCAN", "program": "our DFT code", "energy_above_hull_meV_per_atom": 0, "magnetic_order": "none"}, "notes_on_the_results": {"notes": ["The remaining notes are on the crystal's structure and ground state.", "The ground state's bands, in r²SCAN, touch or overlap only slightly, and that functional can close a real gap."]}, "run_times": {"this_property": ["Our DFT code, r²SCAN single point with Bader charges (6 atoms, 660 k-points): 35 s on 4 vCPUs (AMD EPYC)."]}}